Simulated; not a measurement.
{"formula": "TiMoIr6", "space_group": "P-6m2", "property": "plasma frequency and Fermi velocity", "method": {"name": "r²SCAN", "program": "The DFT code and BoltzTraP2 26.3.1", "known_error": "In our tests on 28 metals, its plasma frequencies missed the measured ones by 13% in the median and were mostly too high, most of all in the magnets Fe and FeSn, at 1.7 and 2.6 times the measured."}, "notes": ["BoltzTraP2 interpolated the bands from 363 irreducible k-points. The sums over the Fermi surface are at 300 K, without spin–orbit coupling. The plasma frequency is Drude's, unscreened. All electrons are taken to have one mean free path λ, which isn't calculated. Correlations that make electrons heavier are left out."], "values": {"plasma_frequency_eV": 4.77, "rms_fermi_velocity_1e5_m_per_s": 5.21, "resistivity_times_mean_free_path_1e-16_ohm_m2": 12.7, "lowest_plasma_frequency_eV": 4.58, "highest_plasma_frequency_eV": 5.12, "resistivity_times_mean_free_path_along_best_axis_1e-16_ohm_m2": 10.5, "resistivity_times_mean_free_path_along_worst_axis_1e-16_ohm_m2": 14.1}, "structure": {"cell": {"a": 5.486, "c": 4.397}, "sites": [["Ti", "1a", 0, 0, 0], ["Mo", "1d", "1/3", "2/3", 0.5], ["Ir", "3j", 0.5, 0.5, 0], ["Ir", "3k", 0.831, 0.169, 0.5]], "relaxed_in": "r²SCAN", "starting_structure": "a guess, made by putting other elements into another crystal's structure, and relaxing or resizing it with learned potentials"}, "ground_state": {"method": "r²SCAN", "program": "dft", "energy_above_hull_meV_per_atom": 0, "magnetic_order": "none"}, "notes_on_the_results": {"notes": ["The plasma frequency is 4.58 eV in the ab plane and 5.12 along c, with a root mean square of 4.77. On their own k-mesh, these sums have 0.46 states per eV and atom at the Fermi level.", "The resistivity times λ is 14.1 × 10⁻¹⁶ Ω m² in the ab plane and 10.5 along c, with a harmonic mean of 12.7."]}, "run_times": {"this_property": ["r²SCAN single point with band energies, 2 runs (8 atoms, 441 k-points): 15 s (bands at 72 k-points) and 20 s (bands at 152 k-points) on 4 vCPUs (AMD EPYC).", "r²SCAN single point with band energies, 3 runs (8 atoms, 441 k-points): from 16 s (bands at 320 k-points) to 19 s (bands at 363 k-points) on 16 vCPUs (AMD EPYC), summing to 53 s.", "BoltzTraP2, band interpolation and Boltzmann transport, 3 runs (8 atoms, 7 bands): from 8 s (72 irreducible k-points) to 10 s (152 irreducible k-points) on 4 vCPUs (Intel Xeon), summing to 26 s.", "Together these used 18 vCPU-minutes."]}}